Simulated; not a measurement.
{"property": "nucleation of a metal on a surface: a small cluster, flat against heaped", "metal": "Sb", "atoms": 2, "substrate": "TiN(111), with a full layer of F in the places of the next N", "series": ["Sb clusters on TiN(111), with a full layer of F in the places of the next N, by the number of atoms", "Clusters of 2 atoms on TiN(111), with a full layer of F in the places of the next N, by the metal", "Clusters of 2 Sb atoms, by the substrate"], "slab": "The slab was cut from the bulk crystal, with 7 atomic layers, of which 4 are Ti. The lowest 3 are held at the bulk's places. A held layer of O covers its back. Its cell has 108 atoms. The full, ordered layer is an idealised ending.", "method": "Plane-wave PAW DFT, with a dipole correction, a 3×3 k-mesh and 0.15 eV of Gaussian smearing, from which the energies are extrapolated to none. r²SCAN+rVV10 (cutoff 570 eV) chose the structures. RPBE (510 eV) and PBEsol (510 eV) relaxed those again wherever they give a value, with no wider search. All are on r²SCAN+rVV10's lattice. In the DFT code each final energy had a search for lower electronic states with collinear spins, which doesn't try every magnetic order. There is no spin–orbit, zero-point or thermal term, and no vibrations were calculated. The free atom is in each method's lowest state, which needn't be the real atom's.", "search": "The learned potentials PET-MAD-S v1.6.0 and PET-OMat-S v1.0.0 (with D3) and a third one relaxed 350 random, grown and altered starts, and any that split or came within 4.3 Å of its periodic image was dropped. r²SCAN+rVV10 at 450 eV on a 2×2 k-mesh shifted off Γ began to relax 14 of their low structures, and went on with 8, of which 4 had the full settings. A potential also chose some of the relaxations' steps, but every structure here ends on DFT's own forces (at most 0.06 eV/Å, or 0.08 in the other relaxed methods).", "definitions": "A cluster is heaped if an atom sits on top of others, or stands over 1.2 Å above one and clearly further from the slab, so an upright one counts. Any other is called flat, and can be tilted, puckered or even three-dimensional. Either may be a saddle. One under which a bond of the slab has parted counts apart, as reacted. Reactions, alloying and defects weren't searched for. But for their difference, the energies are of the lower of flat and heaped, and a positive binding is a gain.", "known_errors": "This method missed our own marks against measurements. In r²SCAN+rVV10, dimers' binding on metals had a median error of 47% (0.09 eV; always guessing the measured median gives 34%), too strong in 6 of 14, with the right sign in 10 of 11 changes over 0.1 eV. Lone atoms' binding, nearly all on metals, had a median error of 26% (0.53 eV; always guessing the measured median gives 15%), too strong in 21 of 26, with the right sign in 48 of 62 changes over 0.1 eV. Whether the flat cluster of six is the lower gave the observed wetting in 50 of 59 pairs, and wrongly said 'wets' in 9 and 'does not wet' in 0, while guessing that metals alone are wetted gets 50. No nitride, silica or passivated face was among these. A search of twice the effort from another seed, on 25 random pairs of this sort, ended over 0.1 eV lower for 8 of 129 structures and as much higher for 1 (by at most 1.2 eV, or 11% of that one's binding against free atoms). It found 6 forms that the first hadn't, and missed 3. With a denser mesh (and a metal one layer thicker) or a wider sheet, the binding per atom of 12 clusters of four against free atoms moved by at most 0.09 eV (2%). Heaped less flat moved by at most 0.11 eV (10% of its mean size), but for one case whose new search missed the lowest heap, by 2.0 eV.", "doubts": ["Some of these results are doubtful; see the notes after them."], "energies_eV": {"heaped less flat, for the whole cluster (positive if flat is lower)": {"r²SCAN+rVV10": 0.06, "PBEsol": -0.01}, "binding per atom, against lone adatoms": {"r²SCAN+rVV10": 1.4, "RPBE": 1.42, "PBEsol": 1.75}, "binding of the last atom, against a lone adatom": {"r²SCAN+rVV10": 2.8, "RPBE": 2.85, "PBEsol": 3.51}, "binding per atom, against free atoms": {"r²SCAN+rVV10": 1.55, "RPBE": 1.43, "PBEsol": 1.77}}, "agreement_on_the_sign": {"heaped less flat, for the whole cluster (positive if flat is lower)": "too close to tell, as a value is within 0.05 eV of zero", "binding per atom, against lone adatoms": "all 3 methods agree"}, "changes_of_form": ["In RPBE the heaped cluster became flat."], "structures_in_r²SCAN+rVV10": {"surface_cell_ang": [[10.35, 0.0], [-5.17, 8.96]], "flat": {"shape": "a line", "raised_atoms": 0, "distances_between_neighbours_ang": [2.48], "each_atom's_nearest_in_the_slab_ang": ["F 3.50", "F 3.47"], "heights_over_the_clean_slab's_highest_atom_but_H_ang": [3.27, 3.28], "largest_move_of_a_slab_atom_but_H_ang": 0.02, "bader_charge_e": 0.06, "atoms'_Hirshfeld_moments_muB": [0.0, 0.0], "moment_of_the_cell_muB": 0.0, "work_function_eV": 4.33, "binding_within_the_cluster_lifted_off_and_frozen_eV": 2.83, "binding_of_that_frozen_cluster_to_the_slab_eV": 0.28, "distance_to_its_periodic_image_ang": 8.0, "atoms_from_its_middle_ang": ["Sb 0.25 1.21 0.00", "Sb -0.25 -1.21 0.00"], "nearest_slab_atoms_ang": ["F -1.30 -0.92 -3.29", "F 1.32 0.59 -3.28", "F -1.29 2.08 -3.28", "F 1.30 -2.41 -3.25"]}, "heaped": {"shape": "a line", "raised_atoms": 1, "distances_between_neighbours_ang": [2.48], "each_atom's_nearest_in_the_slab_ang": ["F 4.58", "F 3.51"], "heights_over_the_clean_slab's_highest_atom_but_H_ang": [4.58, 3.18], "largest_move_of_a_slab_atom_but_H_ang": 0.03, "bader_charge_e": 0.04, "atoms'_Hirshfeld_moments_muB": [0.0, 0.0], "moment_of_the_cell_muB": 0.0, "work_function_eV": 4.3, "binding_within_the_cluster_lifted_off_and_frozen_eV": 2.83, "binding_of_that_frozen_cluster_to_the_slab_eV": 0.22, "distance_to_its_periodic_image_ang": 8.4, "atoms_from_its_middle_ang": ["Sb 0.44 -0.93 0.70", "Sb -0.44 0.93 -0.70"], "nearest_slab_atoms_ang": ["F -1.90 0.51 -3.87", "F 0.71 2.02 -3.87", "F 0.71 -0.99 -3.87"]}}, "lone_adatom": {"binding_against_the_free_atom_eV": {"r²SCAN+rVV10": 0.15, "RPBE": 0.01, "PBEsol": 0.02}, "in_r²SCAN+rVV10": {"each_atom's_nearest_in_the_slab_ang": ["F 3.62"], "heights_over_the_clean_slab's_highest_atom_but_H_ang": [3.2], "largest_move_of_a_slab_atom_but_H_ang": 0.02, "bader_charge_e": 0.04, "atoms'_Hirshfeld_moments_muB": [2.9], "moment_of_the_cell_muB": 3.0, "work_function_eV": 4.3}}, "free_atom's_unpaired_electrons": {"r²SCAN+rVV10": 3.0, "RPBE": 3.0, "PBEsol": 3.0}, "clean_slab_in_r²SCAN+rVV10": {"work_function_eV": 4.28}, "notes_on_the_results": {"doubts": ["With 1 Sb a reacted structure lies lower in r²SCAN+rVV10, so the intact ones that the energies use are only metastable."]}, "run_times": ["relaxations with a learned potential, and not DFT, 6 runs (109 to 110 atoms): 1 to 12 s each on one shared H100.", "search for a cluster's structures on the learned potential PET-MAD-S v1.6.0, 2 runs (109 to 110 atoms): 344 to 389 s each on 8 vCPUs (AMD EPYC, Intel Xeon).", "search for a cluster's structures on the learned potential PET-OMat-S v1.0.0, 2 runs (109 to 110 atoms): 232 to 279 s each on 8 vCPUs (AMD EPYC, Intel Xeon).", "r²SCAN+rVV10 points of a first look at a cluster, in the DFT code, 13 runs (109 to 110 atoms): 11 to 26 s each on one H100.", "r²SCAN+rVV10 points of a first look at a cluster (first steps chosen on PET-MAD-S v1.6.0, corrected to them), in the DFT code, 12 runs (109 to 110 atoms): 19 to 41 s each on one H100.", "r²SCAN+rVV10 points of a first look at a cluster (first steps chosen on PET-OMat-S v1.0.0, corrected to them), in the DFT code, 9 runs (109 to 110 atoms): 18 to 28 s each on one H100.", "r²SCAN+rVV10 points that relax a cluster (first steps chosen on PET-MAD-S v1.6.0, corrected to them), in the DFT code, 5 runs (109 to 110 atoms): 18 to 46 s each on one H100.", "r²SCAN+rVV10 points that relax a cluster, with the search for lower states (first steps chosen on PET-MAD-S v1.6.0, corrected to them), in the DFT code, 7 runs (109 to 110 atoms): 63 to 222 s each on one H100.", "r²SCAN+rVV10 points that relax a cluster, with the search for lower states, in the DFT code, 3 runs (109 to 110 atoms): 46 to 108 s each on one H100.", "RPBE points that relax a cluster, with the search for lower states (first steps chosen on PET-MAD-S v1.6.0, corrected to them), in the DFT code, 2 runs (110 atoms): 56 to 59 s each on one H100.", "PBEsol points that relax a cluster, with the search for lower states (first steps chosen on PET-MAD-S v1.6.0, corrected to them), in the DFT code, 2 runs (110 atoms): 35 to 60 s each on one H100.", "r²SCAN+rVV10 single points of a cluster lifted off its slab, with the search for lower states, in the DFT code, 2 runs (2 atoms): 9 to 10 s each on one H100.", "r²SCAN+rVV10 relaxation of a clean slab (108 atoms): 663 s on 16 vCPUs (AMD EPYC).", "test of whether clusters break a slab's bonds, on the learned potential PET-MAD-S v1.6.0 (112 atoms): 156 s on 4 vCPUs (Intel Xeon).", "test of whether clusters break a slab's bonds, on the learned potential PET-OMat-S v1.0.0 (112 atoms): 101 s on 4 vCPUs (Intel Xeon).", "drawing of a cluster's random starts, 14 runs (109 to 114 atoms): 2 to 5 s each on 4 vCPUs (AMD EPYC, Intel Xeon).", "r²SCAN+rVV10 points that relax a cluster, in the DFT code, 3 runs (109 atoms): 10 s each on one H100.", "RPBE relaxation of a clean slab, 2 runs (108 atoms): 31 to 391 s each on 16 vCPUs (AMD EPYC).", "RPBE points that relax a cluster, with the search for lower states, in the DFT code, 2 runs (109 atoms): 41 s each on one H100.", "PBEsol relaxation of a clean slab, 2 runs (108 atoms): 29 to 458 s each on 16 vCPUs (AMD EPYC).", "PBEsol points that relax a cluster, with the search for lower states, in the DFT code, 2 runs (109 atoms): 34 s each on one H100.", "r²SCAN+rVV10 single point of a clean slab, with the search for lower states, in the DFT code (108 atoms): 564 s on 16 vCPUs (AMD EPYC).", "r²SCAN+rVV10 states of a free atom in the DFT code (1 atoms): 58 s on 8 vCPUs (AMD EPYC).", "RPBE single point of a clean slab, with the search for lower states, in the DFT code (108 atoms): 277 s on 16 vCPUs (AMD EPYC).", "RPBE states of a free atom in the DFT code (1 atoms): 24 s on 8 vCPUs (Intel Xeon).", "PBEsol single point of a clean slab, with the search for lower states, in the DFT code (108 atoms): 286 s on 16 vCPUs (AMD EPYC).", "PBEsol states of a free atom in the DFT code (1 atoms): 46 s on 8 vCPUs (Intel Xeon)."]}